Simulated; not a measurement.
{"film": "amorphous In–Zn oxide (In:Zn = 1:5)", "defect": "two H in an oxygen vacancy", "series": "Pairs of H in oxygen vacancies in amorphous In–Zn oxide (In:Zn = 1:5), from site to site", "method": "Plane-wave PAW DFT in our DFT code, at the one k-point (¼, ¼, ¼) and at the film's own fixed lattice. r²SCAN found the structures, with the middle of a smooth cutoff at 330 eV in the searches and then at 540 eV. HSE06, DD-PBE0 and HISS are single points at those structures, at 510 eV. DD-PBE0 has 1/ε∞ = 0.253 of exact exchange, by the film's calculated ε∞, and HISS is a double range-separated hybrid. An even number of electrons was relaxed without spin, and then tested for a lower magnetic state in r²SCAN, but in the hybrids only at saddles with a narrow gap. \"HSE06, relaxed\" is no single point, but has each structure converged again in HSE06. At each charge DFT relaxed starting structures about the site, and for a full shell that stayed there a learned potential proposed more. The lowest form at the site was taken, which needn't be the lowest in the cell. Where hops were searched, it then settled, step by step, into any lower minimum that it reaches with its electrons kept, either over less than 0.2 eV or, if that minimum is no hop away, by a way no higher than its lowest hop. Values are for the settled form unless they say otherwise. At charge 0 only forms with both H on metals were searched, and others may lie lower. At +2, which was searched less widely, the pair is H₂, or one H on metal with a hydroxyl near it. A hop moves an O or H by over 1.5 Å to another site, or changes what an H is bonded to. It keeps any trapped electrons at every minimum and saddle on its way, and in r²SCAN has a barrier back of at least 0.15 eV. Its barrier is r²SCAN's highest saddle over the start, with no zero-point energy or correction for images. Where it has several, those within 0.1 eV of that one were tested too, and some lower ones, as where its prefactor is large. Its rate adds the waiting time over any of them that lengthens the wait by a quarter or more in some method. An untested one may still be the slowest. A rate is along that one way, and counts no time in any minimum but the start. A hop's end may fall further. A single hop may be undone, so these aren't the activation energies of diffusion. Climbing-image nudged elastic bands (NEBs) ran towards the likeliest neighbouring minima. A saddle was sought at each hump, and any that converged was relaxed down both sides, until saddles, or NEBs with no hump, joined the two ends, or a few rounds had run. The lowest hops found are given, with each sort of end in turn. Rates are from harmonic transition-state theory with quantum modes and no thermal expansion, times Skodje and Truhlar's tunnelling factor for a parabolic barrier. A prefactor is one saddle's rate divided by exp(−barrier/kT), so it includes the zero-point energy, which the barrier leaves out. Every method's rate has r²SCAN's prefactor, in which any other mode within 15 cm⁻¹ of zero counts as 15. The modes are the whole cell's, at the lower cutoff. Structures and charges are r²SCAN's. In, Ga and Zn count as bonded to O within 2.65, 2.35 and 2.5 Å, and to H within 2.45, 2.2 and 2.25. A bond to O is broken or made if it passes that by 0.15 Å on both sides. Coordinates are in Å from the O, the vacant site, the H or the middle of two H.", "film's_making": "The film is modelled by 6 cubic, periodic and stoichiometric cells of 150 atoms, with no surface and no hydrogen of their own. A learned potential cooled each from a melt, at 30 K/ps from 1,900 to 700 K, at no pressure. Most compositions were cooled more slowly, but those like this one then tend to crystallise. 2 more of this film's cells were dropped for beginning to crystallise. r²SCAN relaxed the cells to zero pressure, though a cube keeps a shear stress of about 1 GPa, and aged them: it put a vacancy (neutral, and +2) or a proton at each O, or a hydride beside each metal atom, relaxed, undid that and relaxed again, and kept any form that was over 0.04 eV lower with no O–O or metal–metal bond. A wider search can still find lower ones. A sputtered or ALD film isn't made so, and its structure may differ.", "known_errors": "At 34 sites r²SCAN's search was repeated with twice the effort and another seed. Of their 50 lowest barriers, 37 stayed within 0.05 eV. The rest moved by a median of 24%, and three several-fold, mostly as the defect began in another form. At the full cutoff and with opposite finite differences, 12 hops' r²SCAN prefactors moved by 0.08 of a decade (root mean square; 20%), but the harmonic approximation itself wasn't tested. Converged again in cells eight times as large, in r²SCAN at the lower cutoff, 61 barriers moved by 0.10 eV (root mean square; 12% of their mean), and most where the defect rearranges the film widely. Nine more had saddles whose filled level lay over r²SCAN's conduction edge or within 0.3 eV of it, and at least four of those ionised. Even with their electrons kept at the defect, the nine fell by 25% on average (17% in HSE06 at those structures), and two by over 75%. At the same structures, 31 r²SCAN barriers differed in VASP by 0.05 eV (root mean square; 6%). Against the RPA at the same structures, 36 barriers of defects with H were on average 12% lower in r²SCAN, and 7 to 8% in HSE06 and DD-PBE0, while HISS's scattered by 12%. For 24 of bare vacancies, the root mean square difference was 5% in HSE06 and DD-PBE0, 10% in r²SCAN and 14% in HISS.", "lab_check": "We found no measured barrier or rate that is known to be this defect's, so these values are unchecked. Models of films' anneals and transistors' drift that were built on like calculations have missed their tests against measurements.", "cell": {"atoms": "In12 Zn60 O78", "side_Å": 12.22, "film's_density_g/cm³": 5.92}, "site": "cell 6, site 120 (Zn4), an O that was chosen at random, apart from its cell's others", "charges": [{"charge": "0", "start": {"vacant_O_site_in_the_perfect_film": {"its_metals_(and_how_many_O_each_has)": "Zn at 1.96 Å (4 O), Zn at 1.99 Å (4 O), Zn at 2.01 Å (4 O), Zn at 2.09 Å (4 O)", "Bader_charge_e": -1.29, "electron's_potential_energy_over_the_mean_at_O_eV": 0.04}, "hydrogen_is": "two H on metals", "hydrogen": [{"nearest_O_Å": 2.492, "its_metals": "Zn at 1.63 Å (3 O), Zn at 1.68 Å (4 O)", "other_H_Å": 2.929, "Bader_charge_e": -0.42}, {"nearest_O_Å": 2.726, "its_metals": "Zn at 1.66 Å (3 O), Zn at 1.67 Å (3 O)", "other_H_Å": 2.929, "Bader_charge_e": -0.42}]}, "search": "91 relaxations at neighbouring places, 24 NEBs and 29 saddles", "ionising": "It can give electrons to the conduction band, as it becomes one H on metal and a hydroxyl. In r²SCAN the lowest such way found has its top 0.98 eV over the start. That is only an upper bound, and has no rate, since the band lies well over its true edge at this k-point.", "hops": [{"hop": "H moves among the metals", "saddles_on_the_way": 1, "at_the_highest": "a rearrangement on the way", "H_moves_Å": [2.59, 0.28], "film's_change": {"furthest_move": "O by 1.37 Å", "move_over_0.5_Å": "2 O and 7 Zn", "bonds_broken": "5 Zn–O", "bonds_made": "6 Zn–O"}, "saddle": {"its_unstable_mode_moves_most": "O", "hydrogen": [{"nearest_O_Å": 2.55, "its_metals": "Zn at 1.75 Å (4 O), Zn at 1.82 Å (3 O)", "other_H_Å": 2.292, "Bader_charge_e": -0.46}, {"nearest_O_Å": 2.458, "its_metals": "Zn at 1.63 Å (3 O), Zn at 1.70 Å (3 O)", "other_H_Å": 2.292, "Bader_charge_e": -0.45}], "moving_O's_metals": "Zn at 1.93 Å (4 O), Zn at 2.05 Å (5 O), Zn at 2.14 Å (4 O), Zn at 2.37 Å (5 O)", "atoms_within_3.5_Å_of_the_moving_O_xyz": "O 0.00 0.00 0.00; Zn -0.37 -1.68 -0.87; Zn -1.61 0.83 0.95; Zn 2.02 -0.04 -0.69; Zn -0.18 2.10 -1.07; Zn 0.92 -1.28 1.96; H 2.19 -1.12 0.67; O 1.83 1.99 -1.04; O -0.02 2.30 1.77; O -2.70 -0.90 0.68; Zn 1.76 2.16 0.96; O -2.36 2.05 -0.50; O -1.67 -1.36 -2.34; H 2.64 0.94 1.58; Zn -2.10 0.50 -2.40; O -0.50 1.41 -2.89; O 2.00 -0.69 -2.60; O -0.79 -2.14 2.46; O 1.22 -3.06 -0.96", "imaginary_wavenumber_cm⁻¹": 130}, "end": {"hydrogen_is": "two H on metals", "hydrogen": [{"nearest_O_Å": 2.608, "its_metals": "Zn at 1.70 Å (4 O), In at 2.20 Å (5 O)", "other_H_Å": 2.489, "Bader_charge_e": -0.47}, {"nearest_O_Å": 2.587, "its_metals": "Zn at 1.64 Å (3 O), Zn at 1.68 Å (3 O)", "other_H_Å": 2.489, "Bader_charge_e": -0.44}]}, "end_over_the_start_eV": {"r²SCAN": 0.32, "HSE06": 0.33, "DD-PBE0": 0.34, "HISS": 0.58, "HSE06, relaxed": 0.32}, "barrier_eV": {"r²SCAN": 0.86, "HSE06": 0.84, "DD-PBE0": 0.85, "HISS": 1.1, "HSE06, relaxed": 0.82}, "barrier's_range_across_methods": {"eV": 0.28, "percent_of_their_mean": 32}, "zero-point_change_eV": -0.14, "rates": {"100 °C": {"prefactor_THz": 42000.0, "log10_of_the_rate_per_second": {"r²SCAN": 5.0, "HSE06": 5.3, "DD-PBE0": 5.1, "HISS": 1.7, "HSE06, relaxed": 5.5}, "range_in_decades": 3.8, "H's_rate_over_D's": 1.2}, "250 °C": {"prefactor_THz": 24000.0, "log10_of_the_rate_per_second": {"r²SCAN": 8.1, "HSE06": 8.3, "DD-PBE0": 8.2, "HISS": 5.7, "HSE06, relaxed": 8.5}, "range_in_decades": 2.7, "H's_rate_over_D's": 1.1}, "400 °C": {"prefactor_THz": 19000.0, "log10_of_the_rate_per_second": {"r²SCAN": 9.8, "HSE06": 10.0, "DD-PBE0": 9.9, "HISS": 8.0, "HSE06, relaxed": 10.1}, "range_in_decades": 2.1, "H's_rate_over_D's": 1.1}}, "notes": ["Its prefactor is unusually large, as the modes are much softer at the saddle. The harmonic rate may be too high."]}, {"hop": "from two H on metals to one H on metal and a hydroxyl", "saddles_on_the_way": 1, "H_moves_Å": [1.67, 0.17], "film's_change": {"furthest_move": "Zn by 0.84 Å", "move_over_0.5_Å": "1 Zn", "bonds_broken": "2 Zn–O", "bonds_made": "1 Zn–O"}, "saddle": {"its_unstable_mode_moves_most": "H", "hydrogen": [{"nearest_O_Å": 1.35, "next_O_Å": 3.02, "between_those_O_Å": 3.65, "nearest_O's_metals": "Zn at 1.94 Å (4 O), Zn at 2.00 Å (3 O), Zn at 2.02 Å (4 O)", "its_metals": "Zn at 1.82 Å (3 O), Zn at 1.98 Å (3 O)", "other_H_Å": 2.659, "Bader_charge_e": 0.01}, {"nearest_O_Å": 2.615, "its_metals": "Zn at 1.66 Å (3 O), Zn at 1.67 Å (3 O)", "other_H_Å": 2.659, "Bader_charge_e": -0.43}], "atoms_within_3.5_Å_of_the_moving_H_xyz": "H 0.00 0.00 0.00; O 0.22 1.14 -0.69; Zn -0.51 -1.42 -1.02; Zn 0.10 -1.06 1.66; Zn 1.06 2.24 0.77; H 2.21 1.05 1.05; Zn 1.88 1.06 -1.69; Zn -2.28 1.47 0.68; O -2.99 -0.38 0.15; O -0.71 2.68 1.46; O -1.78 -0.91 -2.58; Zn -0.36 2.78 -1.72; O 0.98 -2.79 -1.50; O 0.48 0.21 3.32; Zn -2.45 -2.21 0.71; O 1.68 -2.20 2.00; O -1.50 -1.94 2.40", "imaginary_wavenumber_cm⁻¹": 1328}, "end": {"hydrogen_is": "one H on metal and a hydroxyl", "hydrogen": [{"nearest_O_Å": 0.998, "next_O_Å": 2.93, "between_those_O_Å": 2.78, "nearest_O's_metals": "Zn at 1.95 Å (4 O), Zn at 2.03 Å (3 O), Zn at 2.03 Å (4 O)", "other_H_Å": 2.682, "Bader_charge_e": 0.48}, {"nearest_O_Å": 2.602, "its_metals": "Zn at 1.66 Å (3 O), Zn at 1.67 Å (3 O)", "other_H_Å": 2.682, "Bader_charge_e": -0.43}], "trapped_electrons": {"of_the_highest_filled_level": "Zn with 3 O has 16% (and gains 0.45 e), Zn with 3 O has 16% (and gains 0.49 e)", "closest_of_those_metals": "Zn–Zn at 2.72 Å, against 3.20 in the perfect film"}}, "end_over_the_start_eV": {"r²SCAN": 0.54, "HSE06": 0.49, "DD-PBE0": 0.51, "HISS": 0.75, "HSE06, relaxed": 0.49}, "barrier_eV": {"r²SCAN": 0.91, "HSE06": 0.93, "DD-PBE0": 0.95, "HISS": 1.22, "HSE06, relaxed": 0.93}, "barrier's_range_across_methods": {"eV": 0.31, "percent_of_their_mean": 31}, "zero-point_change_eV": -0.12, "rates": {"100 °C": {"prefactor_THz": 1300.0, "log10_of_the_rate_per_second": {"HSE06": 2.5, "DD-PBE0": 2.3, "HISS": -1.4, "HSE06, relaxed": 2.6}, "range_in_decades": 3.9, "H's_rate_over_D's": 4.2}, "250 °C": {"prefactor_THz": 340.0, "log10_of_the_rate_per_second": {"HSE06": 5.6, "DD-PBE0": 5.4, "HISS": 2.8, "HSE06, relaxed": 5.6}, "range_in_decades": 2.8, "H's_rate_over_D's": 2.4}, "400 °C": {"prefactor_THz": 200.0, "log10_of_the_rate_per_second": {"HSE06": 7.3, "DD-PBE0": 7.2, "HISS": 5.2, "HSE06, relaxed": 7.3}, "range_in_decades": 2.2, "H's_rate_over_D's": 1.9}}, "notes": ["At the saddle, in r²SCAN, the highest filled level lies over the conduction edge or within 0.3 eV of it, so in a larger cell the band may take its electrons.", "At the end, in r²SCAN, the highest filled level lies over the conduction edge or within 0.3 eV of it, so in a larger cell the band may take its electrons."]}, {"hop": "from two H on metals to H₂", "saddles_on_the_way": 1, "H_moves_Å": [1.17, 2.77], "film's_change": {"furthest_move": "Zn by 0.43 Å"}, "saddle": {"its_unstable_mode_moves_most": "H", "hydrogen": [{"nearest_O_Å": 2.293, "its_metals": "Zn at 1.69 Å (3 O), Zn at 2.21 Å (4 O)", "other_H_Å": 1.072, "Bader_charge_e": -0.3}, {"nearest_O_Å": 2.388, "its_metals": "Zn at 1.94 Å (3 O), Zn at 2.01 Å (3 O), Zn at 2.06 Å (3 O)", "other_H_Å": 1.072, "Bader_charge_e": -0.07}], "atoms_within_3.5_Å_of_the_moving_H_xyz": "H 0.00 0.00 0.00; H -0.70 -0.74 -0.33; Zn -0.15 1.91 -0.28; Zn 1.13 0.76 1.48; Zn -0.94 -1.36 1.22; O -1.18 0.87 -1.89; O -0.64 0.10 2.50; Zn 0.65 0.84 -2.64; O 0.60 -2.52 1.19; Zn -2.10 -0.86 -2.04; O -1.91 2.48 0.40; Zn -1.93 1.55 2.14; O 2.72 -0.49 1.91; Zn 3.24 0.74 -0.59; In 2.60 -2.26 0.59", "imaginary_wavenumber_cm⁻¹": 1015}, "end": {"hydrogen_is": "H₂", "hydrogen": [{"nearest_O_Å": 1.732, "other_H_Å": 0.787, "Bader_charge_e": 0.18}, {"nearest_O_Å": 2.425, "its_metals": "Zn at 2.12 Å (4 O), Zn at 2.20 Å (3 O)", "other_H_Å": 0.787, "Bader_charge_e": -0.21}], "trapped_electrons": {"of_the_highest_filled_level": "Zn with 3 O has 19% (and gains 0.50 e), Zn with 3 O has 18% (and gains 0.50 e)", "closest_of_those_metals": "Zn–Zn at 2.40 Å, against 3.04 in the perfect film"}}, "end_over_the_start_eV": {"r²SCAN": 0.72, "HSE06": 0.76, "DD-PBE0": 0.78, "HISS": 0.99, "HSE06, relaxed": 0.76}, "barrier_eV": {"r²SCAN": 1.42, "HSE06": 1.51, "DD-PBE0": 1.53, "HISS": 1.74, "HSE06, relaxed": 1.5}, "barrier's_range_across_methods": {"eV": 0.32, "percent_of_their_mean": 21}, "zero-point_change_eV": -0.11, "rates": {"100 °C": {"prefactor_THz": 510.0, "log10_of_the_rate_per_second": {"HSE06": -5.6, "DD-PBE0": -5.9, "HISS": -8.8, "HSE06, relaxed": -5.6}, "range_in_decades": 3.2, "H's_rate_over_D's": 3.5}, "250 °C": {"prefactor_THz": 180.0, "log10_of_the_rate_per_second": {"HSE06": -0.2, "DD-PBE0": -0.4, "HISS": -2.5, "HSE06, relaxed": -0.2}, "range_in_decades": 2.3, "H's_rate_over_D's": 2.3}, "400 °C": {"prefactor_THz": 120.0, "log10_of_the_rate_per_second": {"HSE06": 2.8, "DD-PBE0": 2.6, "HISS": 1.1, "HSE06, relaxed": 2.8}, "range_in_decades": 1.8, "H's_rate_over_D's": 1.9}}, "notes": ["At the saddle, in r²SCAN, the highest filled level lies over the conduction edge or within 0.3 eV of it, so in a larger cell the band may take its electrons.", "At the end, in r²SCAN, the highest filled level lies over the conduction edge or within 0.3 eV of it, so in a larger cell the band may take its electrons."]}]}], "note_on_the_runs": "A run of rough relaxations has up to four, with the time of all and the steps of the longest.", "run_times": ["rough r²SCAN relaxations of a search, in our DFT code, 24 runs (151 atoms): 116 to 493 s each on 8 vCPUs (AMD EPYC, Intel Xeon).", "rough r²SCAN bands, with their saddles and descents, in our DFT code, 24 runs (151 atoms): 84 to 1,546 s each on 8 vCPUs (AMD EPYC, Intel Xeon).", "r²SCAN saddle search and single point, in our DFT code, 4 runs (151 atoms): 151 to 531 s each on 8 vCPUs (AMD EPYC, Intel Xeon).", "single points in HSE06, DD-PBE0, HISS, with the search for lower states, in our DFT code, 6 runs (151 atoms): 38 to 89 s each on one H100.", "HSE06 saddle search and single point, in our DFT code, 3 runs (151 atoms): 31 to 62 s each on one H100.", "r²SCAN relaxation and single point, in our DFT code, 3 runs (151 atoms): 203 to 437 s each on 8 vCPUs (Intel Xeon).", "HSE06 relaxation and single point, in our DFT code, 3 runs (151 atoms): 21 to 22 s each on one H100.", "the whole cell's rough r²SCAN force constants, by finite differences, in our DFT code, 4 runs (151 atoms): 150 to 187 s each on one H100."]}